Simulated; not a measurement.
{"material": "P6₃/mmc Ti₂AlN(0001) on I4/mmm XeF₂(110)", "family": "metals on semiconductors and insulators", "design": {"substrate": "XeF2", "film": "Ti2AlN", "fit": 1}, "method": "Our DFT code. r²SCAN+rVV10 with PAW at 480 eV and a dipole correction, on two stoichiometric slabs that meet at one interface, in vacuum. A metal's slab is about 12 Å thick, and another's about 18 to 22 Å, or less in the densest crystals. The learned potential PET-MAD, with D3, thins the strained film, relaxes each slab's far face, and searches the placings of a few stored endings. It moves a magnetic metal, and some other magnets, only as a whole, and those thin as a usual metal does. For up to three pairs of endings, DFT then relaxes up to 6 Å on each side of the interface, with the rest of the film rigid, and the same atoms of each slab alone. The values are those of the pair with the highest work of separation less the cost of its two cuts, which is the potential's less what the bare slabs gain in DFT. Band edges are the unstrained bulk crystals' in HSE06, plus spin–orbit shifts from r²SCAN in VASP where an element is as heavy as Cu (in a magnet, only with Se, Br, Te or I). They are lined up by the atoms' potentials in each slab's middle, and followed to the interface along any field there. Where a metal's carriers enter r²SCAN's own bands, they are read just behind the relaxed atoms. The crystals were relaxed once beforehand in VASP's r²SCAN+rVV10, and PET-MAD ranked their faces.", "check_against_measurements": {"summary": "The barriers were compared with published measurements on 249 pairs, whatever face was measured and with a pair's two barriers related by its measured gap, and were 0.45 eV off for electrons and 0.53 for holes (root mean square), with the largest misses on wide gaps. Their differences between two substrates under one metal beat predicting none, though for electrons only narrowly without the gaps of over 5 eV, but those between two metals on one substrate didn't: they were 0.44 eV off against 0.38, though 70% of those measured at 0.2 eV or more had the right sign. The works were compared with those of 62 pairs, mostly from liquid drops on ceramics or glass and then raised by 28% (the median by which the solid metals' calculated surface energies exceed their liquids' measured surface tensions), and were 0.76 J/m² too high on average, most of all on nitrides, SiC and diamond, and their differences were worse than predicting none (1.04 against 0.54 J/m²). The dipole is unchecked. Where two metals' barriers were calculated to differ by 0.65 eV or more, the measured difference was typically a third of that, so a ranking of metals is the calculation's, and may not hold in real contacts. The 25 electron barriers that were calculated at 0.6 eV or less, with 1.5 eV or more for holes, were 0.5 eV too low on average. About a fifth of the library was added after this comparison: most of its magnets, ordered alloys and semimetals, every crystal of over 24 atoms, and those with Pr, Nd or a noble gas. Eleven electron barriers with those metals, seven of them Cr's, were then 0.77 eV off, or 0.43 without Cr on BN, which was 2.2 eV too low. Three more were stopped unfinished.", "properties": {"electron barrier": {"bar": "missed, with an error in a change of substrate of 0.63 eV, against a bar of 0.40 and 1.31 for predicting no change", "least_change_taken_as_resolved": "0.65 eV"}, "hole barrier": {"bar": "missed, with an error in a change of substrate of 0.80 eV, against a bar of 0.40 and 1.71 for predicting no change", "least_change_taken_as_resolved": "0.8 eV"}}, "failed": {"a barrier's change between two metals on one substrate": "an error of 0.44 eV, against a bar of 0.40 and 0.38 for predicting no change", "work of separation": "an error in a change of 1.04 J/m², against a bar of 0.45 and 0.54 for predicting no change"}}, "known_limit": "Against measurements of liquid metals on crystals with a gap, this method's works of separation did worse than predicting no change. They are those of ideal, clean faces, and can be many times the measured ones, above all on diamond, SiC and nitrides. Our DFT code often warns that a k-mesh, which is shifted off Γ, lacks the crystal's symmetry. For 107 bulk crystals with that warning, the HSE06 gaps were within 0.1 eV of VASP's. Its effect on the slabs is untested.", "no_result": "In the learned potential PET-MAD the two crystals' atoms mix at once, so the search found no abrupt interface.", "run_times": ["HSE06 band edges of a bulk crystal in our DFT code (3 atoms): 7 s on 16 vCPUs (AMD EPYC).", "r²SCAN+rVV10 potentials and edges of a bulk crystal in our DFT code (3 atoms): 5 s on 16 vCPUs (AMD EPYC)."]}